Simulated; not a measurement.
{"material": "Fm-3m TiN(100) on Fm-3m CaF₂(110)", "family": "metals on semiconductors and insulators", "design": {"substrate": "CaF2", "film": "TiN", "fit": 1}, "method": "One abrupt interface between two stoichiometric slabs in vacuum, at 0 K, with the film strained to the substrate. Indices are on the axes of each space group's standard setting. Each crystal was relaxed beforehand in r²SCAN+rVV10 in VASP. The learned potential PET-MAD ranked its faces and endings, and with D3 chose the arrangement, and but for magnetic metals and some other magnets set the film's thinning and inner displacements and each slab's far face, which DFT holds as they are. r²SCAN+rVV10 in our DFT code (PAW, 480 eV, dipole correction) relaxed up to 6 Å on each side of the interface, and the same atoms of each slab alone, for up to three pairs of endings. The values are those of the pair with the highest work of separation less the cost of its two cuts, which is the potential's less what the bare slabs gain in DFT. Band edges are those of the unstrained bulk crystals in HSE06, plus any spin–orbit shift from r²SCAN in VASP, lined up by the atoms' potentials in each slab's middle, and followed to the interface along any field there.", "check_against_measurements": {"summary": "The barriers were compared with published measurements on 249 pairs, whatever face was measured and with a pair's two barriers related by its measured gap, and were 0.45 eV off for electrons and 0.53 for holes (root mean square), with the largest misses on wide gaps. Their differences between two substrates under one metal beat predicting none, though for electrons only narrowly without the gaps of over 5 eV, but those between two metals on one substrate didn't: they were 0.44 eV off against 0.38, though 70% of those measured at 0.2 eV or more had the right sign. The works were compared with those of 62 pairs, mostly from liquid drops on ceramics or glass and then raised by 28% (the median by which the solid metals' calculated surface energies exceed their liquids' measured surface tensions), and were 0.76 J/m² too high on average, most of all on nitrides, SiC and diamond, and their differences were worse than predicting none (1.04 against 0.54 J/m²). The dipole is unchecked. Where two metals' barriers were calculated to differ by 0.65 eV or more, the measured difference was typically a third of that, so a ranking of metals is the calculation's, and may not hold in real contacts. The 25 electron barriers that were calculated at 0.6 eV or less, with 1.5 eV or more for holes, were 0.5 eV too low on average. About a fifth of the library was added after this comparison: most of its magnets, ordered alloys and semimetals, every crystal of over 24 atoms, and those with Pr, Nd or a noble gas. Eleven electron barriers with those metals, seven of them Cr's, were then 0.77 eV off, or 0.43 without Cr on BN, which was 2.2 eV too low. Three more were stopped unfinished.", "properties": {"electron barrier": {"bar": "missed, with an error in a change of substrate of 0.63 eV, against a bar of 0.40 and 1.31 for predicting no change", "least_change_taken_as_resolved": "0.65 eV"}, "hole barrier": {"bar": "missed, with an error in a change of substrate of 0.80 eV, against a bar of 0.40 and 1.71 for predicting no change", "least_change_taken_as_resolved": "0.8 eV"}}, "failed": {"a barrier's change between two metals on one substrate": "an error of 0.44 eV, against a bar of 0.40 and 0.38 for predicting no change", "work of separation": "an error in a change of 1.04 J/m², against a bar of 0.45 and 0.54 for predicting no change"}}, "known_limit": "Against measurements of liquid metals on crystals with a gap, this method's works of separation did worse than predicting no change. They are those of ideal, clean faces, and can be many times the measured ones, above all on diamond, SiC and nitrides. Our DFT code often warns that a k-mesh, which is shifted off Γ, lacks the crystal's symmetry. For 107 bulk crystals with that warning, the HSE06 gaps were within 0.1 eV of VASP's. Its effect on the slabs is untested.", "warnings": ["Nothing tests how far the two crystals would react in time, or whether this interface could be grown. Other faces, endings or oxygen contents can give very different values."], "caution": "Some of these results are doubtful; see the notes after them.", "substrate": {"formula": "CaF2", "space_group": "Fm-3m", "lattice_lengths_A": [5.427, 5.427, 5.427], "face": "(110)", "cells_in_the_ending": 1, "outer_planes_before_relaxing": "CaF₂, CaF₂ at 1.9 Å", "on_the_relaxed_bare_face": "each element's outermost atom lies at a depth of 0.0 Å for F and 0.2 Å for Ca", "hse06_gap_eV": 9.49, "r2scan_rvv10_gap_without_spin_orbit_coupling_eV": 7.94, "spin_orbit_coupling_included": false, "bare_ionisation_energy_eV": 8.78, "bare_electron_affinity_eV": -0.71}, "film": {"formula": "TiN", "space_group": "Fm-3m", "lattice_lengths_A": [4.233, 4.233, 4.233], "face": "(100)", "cells_in_the_ending": 1, "outer_planes_before_relaxing": "TiN, TiN at 2.1 Å", "on_the_relaxed_bare_face": "each element's outermost atom lies at a depth of 0.0 Å for N and 0.2 Å for Ti", "note": "The lattice lengths are the unstrained crystal's, and the bare levels the strained film's.", "bare_work_function_eV": 2.92}, "fit": "9 cells of TiN(100) on 4 of CaF₂(110), with [01-2] along [1-1-1], in 83.3 Å² and 228 atoms; the film is strained by +4.7% and −1.3% in the plane and −0.5% along its normal", "values": {"electron_barrier_eV": 2.26, "hole_barrier_eV": 7.23, "work_of_separation_J_per_m2": 0.74, "shortest_distance_across_A": 2.12, "interface_dipole_eV": 1.36}, "standard_errors": {}, "definitions": {"electron_barrier_eV": "The substrate's conduction edge less the Fermi level.", "hole_barrier_eV": "The Fermi level less the substrate's valence edge.", "work_of_separation_J_per_m2": "The energy to part the interface into two relaxed slabs, with the film still strained.", "shortest_distance_across_A": "The shortest distance between an atom of the substrate and one of the film.", "interface_dipole_eV": "How far joining raises the film's levels against the substrate's, from where a common vacuum level puts them."}, "search": ["the learned potential PET-MAD, with D3's dispersion, relaxed 32 placings, and has a work of separation of 1.10 J/m² for this one", "CaF₂ ends, before relaxing and in one cell of its face, in CaF₂, CaF₂ at 1.9 Å", "TiN ends, before relaxing and in one cell of its face, in TiN, TiN at 2.1 Å"], "other_endings": [], "bonding": "shortest distance across 2.12 Å (Ti–F, the film's atom first); contacts within 1.17 times their covalent radii and 0.7 Å of both atoms' shortest: Ti–F 4.8 per nm² at 2.12–2.49 Å, N–Ca 4.8 per nm² at 2.45–2.79 Å, Ti–Ca 1.2 per nm² at 3.25 Å", "structure": {"cell_A": [[7.675, 5.427, 0.0], [-7.675, 5.427, 0.0], [0.0, 0.0, 44.8]], "symbols": "Ca F F Ca F F Ca F F Ca F F Ca F F Ca F F Ca F F Ca F F Ca F F Ca F F Ca F F Ca F F Ca F F Ca F F Ca F F Ca F F Ca F F Ca F F Ca F F Ca F F Ca F F Ca F F Ca F F Ca F F Ca F F Ca F F Ca F F Ca F F Ca F F Ca F F Ca F F Ca F F Ca F F Ca F F Ca F F Ca F F Ca F F Ca F F Ca F F Ca F F Ti N Ti N Ti N Ti N Ti N Ti N Ti N Ti N Ti N Ti N Ti N Ti N Ti N Ti N Ti N Ti N Ti N Ti N Ti N Ti N Ti N Ti N Ti N Ti N Ti N Ti N Ti N Ti N Ti N Ti N Ti N Ti N Ti N Ti N Ti N Ti N Ti N Ti N Ti N Ti N Ti N Ti N Ti N Ti N Ti N Ti N Ti N Ti N Ti N Ti N Ti N Ti N Ti N Ti N", "substrate_atoms": 120, "positions_from_the_learned_potential_A": [[-1.92, 8.14, 7.4], [3.84, 4.0, 7.22], [-3.83, 6.85, 7.22], [-3.84, 5.43, 9.07], [-1.92, 6.78, 9.18], [5.76, 4.08, 9.18], [-1.92, 8.14, 11.1], [3.84, 4.07, 11.06], [-3.84, 6.78, 11.06], [-3.84, 5.43, 12.99], [-1.92, 6.78, 12.99], [5.76, 4.07, 12.99], [-1.92, 8.14, 14.91], [3.84, 4.07, 14.91], [-3.84, 6.78, 14.91], [-3.84, 5.43, 16.83], [-1.92, 6.78, 16.83], [5.76, 4.07, 16.83], [-1.92, 8.14, 18.75], [3.84, 4.07, 18.75], [-3.84, 6.78, 18.75], [-3.81, 5.45, 20.61], [-1.86, 6.8, 20.73], [5.67, 4.09, 20.73], [-1.98, 8.21, 22.57], [3.7, 4.12, 22.85], [-3.68, 6.73, 22.74], [-4.03, 5.05, 24.47], [-1.92, 5.37, 24.98], [-1.93, 9.46, 24.54], [1.92, 2.71, 7.4], [0.0, 4.0, 7.22], [0.0, 1.43, 7.22], [-7.67, 5.43, 9.07], [-5.75, 6.78, 9.18], [1.92, 4.08, 9.18], [1.92, 2.71, 11.1], [0.0, 4.07, 11.06], [0.0, 1.35, 11.06], [0.0, 0.0, 12.99], [1.92, 1.36, 12.99], [1.92, 4.07, 12.99], [1.92, 2.71, 14.91], [-0.0, 4.07, 14.91], [0.0, 1.36, 14.91], [-0.0, 0.0, 16.83], [-5.76, 6.78, 16.83], [1.92, 4.07, 16.83], [1.92, 2.71, 18.75], [-0.0, 4.07, 18.75], [-0.0, 1.36, 18.75], [0.0, 0.01, 20.58], [-5.72, 6.77, 20.78], [1.91, 4.03, 20.76], [1.92, 2.63, 22.71], [-0.04, 4.1, 22.64], [-0.07, 1.32, 22.59], [0.1, 10.68, 24.34], [-5.68, 6.49, 24.36], [0.86, 3.39, 25.04], [1.92, 8.14, 7.4], [0.0, 9.43, 7.22], [0.0, 6.85, 7.22], [0.0, 5.43, 9.07], [1.92, 6.78, 9.18], [-5.75, 4.08, 9.18], [1.92, 8.14, 11.1], [0.0, 9.5, 11.06], [0.0, 6.78, 11.06], [-0.0, 5.43, 12.99], [1.92, 6.78, 12.99], [-5.76, 4.07, 12.99], [1.92, 8.14, 14.91], [-0.0, 9.5, 14.91], [-0.0, 6.78, 14.91], [0.0, 5.43, 16.83], [1.92, 6.78, 16.83], [-5.76, 4.07, 16.83], [1.92, 8.14, 18.75], [-0.0, 9.5, 18.75], [-0.0, 6.78, 18.75], [0.01, 5.41, 20.6], [1.88, 6.76, 20.73], [-5.74, 4.07, 20.68], [1.93, 8.15, 22.51], [-0.02, 9.47, 22.47], [-0.01, 6.87, 22.85], [0.2, 5.38, 24.5], [2.22, 6.06, 24.99], [1.74, 9.24, 24.51], [-1.92, 2.71, 7.4], [-3.83, 4.0, 7.22], [3.84, 6.85, 7.22], [3.84, 5.43, 9.07], [5.76, 6.78, 9.18], [-1.92, 4.08, 9.18], [-1.92, 2.71, 11.1], [-3.84, 4.07, 11.06], [3.84, 6.78, 11.06], [3.84, 5.43, 12.99], [-1.92, 1.36, 12.99], [-1.92, 4.07, 12.99], [-1.92, 2.71, 14.91], [-3.84, 4.07, 14.91], [3.84, 6.78, 14.91], [3.84, 5.43, 16.83], [5.76, 6.78, 16.83], [-1.92, 4.07, 16.83], [-1.92, 2.71, 18.75], [-3.84, 4.07, 18.75], [3.84, 6.78, 18.75], [3.8, 5.41, 20.62], [5.74, 6.79, 20.68], [-1.89, 4.08, 20.68], [-1.88, 2.72, 22.49], [-3.79, 4.02, 22.51], [3.9, 6.81, 22.59], [4.31, 5.79, 24.52], [-1.34, 1.3, 24.99], [-3.48, 2.82, 25.01], [-1.46, 3.16, 37.42], [0.68, 3.46, 37.58], [0.67, 3.46, 35.44], [-1.46, 3.16, 35.46], [-1.46, 3.16, 33.37], [0.68, 3.46, 33.34], [0.67, 3.47, 31.24], [-1.46, 3.16, 31.27], [-1.46, 3.17, 29.16], [0.68, 3.46, 29.14], [0.72, 3.4, 27.08], [-1.45, 3.18, 27.08], [4.51, 6.18, 37.42], [-1.03, 1.05, 37.58], [-1.03, 1.05, 35.44], [4.51, 6.18, 35.46], [4.51, 6.18, 33.37], [-1.03, 1.05, 33.34], [-1.03, 1.05, 31.24], [4.51, 6.18, 31.27], [4.5, 6.18, 29.14], [-1.05, 1.06, 29.15], [-1.08, 1.12, 27.12], [4.49, 6.14, 27.01], [2.81, 3.77, 37.42], [4.94, 4.07, 37.58], [4.94, 4.07, 35.44], [2.81, 3.76, 35.46], [2.8, 3.77, 33.37], [4.94, 4.07, 33.34], [4.94, 4.07, 31.24], [2.81, 3.77, 31.27], [2.81, 3.79, 29.16], [4.95, 4.06, 29.15], [5.0, 3.99, 27.18], [2.85, 3.74, 27.04], [-4.01, 4.97, 37.42], [-1.88, 5.27, 37.58], [-1.88, 5.27, 35.44], [-4.01, 4.97, 35.46], [-4.02, 4.97, 33.37], [-1.88, 5.27, 33.34], [-1.89, 5.27, 31.24], [-4.02, 4.97, 31.27], [-4.0, 4.96, 29.15], [-1.88, 5.27, 29.15], [-1.89, 5.3, 27.12], [-4.05, 4.99, 26.99], [1.95, 7.99, 37.42], [-3.59, 2.86, 37.58], [-3.59, 2.86, 35.44], [1.95, 7.99, 35.46], [1.95, 7.99, 33.37], [-3.59, 2.86, 33.34], [-3.59, 2.86, 31.24], [1.95, 7.98, 31.29], [1.98, 7.97, 29.19], [-3.58, 2.86, 29.13], [-3.58, 2.85, 27.07], [1.93, 7.99, 27.11], [0.25, 5.57, 37.42], [2.38, 5.88, 37.58], [2.38, 5.88, 35.44], [0.25, 5.57, 35.46], [0.25, 5.58, 33.37], [2.38, 5.88, 33.34], [2.38, 5.87, 31.24], [0.25, 5.57, 31.27], [0.24, 5.55, 29.15], [2.37, 5.87, 29.15], [2.34, 5.91, 27.13], [0.23, 5.6, 27.0], [1.1, 1.35, 37.42], [-4.44, 7.08, 37.58], [-4.44, 7.08, 35.44], [1.1, 1.35, 35.46], [1.1, 1.36, 33.37], [-4.44, 7.08, 33.34], [-4.44, 7.08, 31.25], [1.1, 1.36, 31.28], [1.07, 1.36, 29.17], [-4.46, 7.08, 29.16], [-4.49, 7.11, 27.21], [1.09, 1.33, 27.07], [-0.6, 9.8, 37.42], [-6.15, 4.67, 37.58], [-6.15, 4.67, 35.44], [-0.6, 9.79, 35.46], [-0.61, 9.8, 33.37], [-6.15, 4.67, 33.34], [-6.15, 4.67, 31.25], [-0.61, 9.8, 31.28], [-0.61, 9.83, 29.17], [-6.14, 4.66, 29.18], [-6.13, 4.63, 27.23], [-0.56, 9.79, 27.02], [-2.31, 7.38, 37.42], [-0.18, 7.69, 37.58], [-0.18, 7.69, 35.44], [-2.31, 7.38, 35.46], [-2.31, 7.39, 33.37], [-0.18, 7.69, 33.34], [-0.18, 7.68, 31.25], [-2.31, 7.38, 31.28], [-2.32, 7.37, 29.18], [-0.18, 7.69, 29.18], [-0.18, 7.71, 27.24], [-2.31, 7.4, 27.06]], "relaxed_positions_A": [[-1.92, 8.14, 7.4], [3.84, 4.0, 7.22], [-3.83, 6.85, 7.22], [-3.84, 5.43, 9.07], [-1.92, 6.78, 9.18], [5.76, 4.08, 9.18], [-1.92, 8.14, 11.1], [3.84, 4.07, 11.06], [-3.84, 6.78, 11.06], [-3.84, 5.43, 12.99], [-1.92, 6.78, 12.99], [5.76, 4.07, 12.99], [-1.92, 8.14, 14.91], [3.84, 4.07, 14.91], [-3.84, 6.78, 14.91], [-3.84, 5.43, 16.83], [-1.92, 6.78, 16.83], [5.76, 4.07, 16.83], [-1.92, 8.14, 18.75], [3.84, 4.07, 18.75], [-3.84, 6.78, 18.75], [-3.82, 5.43, 20.68], [-1.9, 6.8, 20.66], [5.7, 4.08, 20.68], [-1.99, 8.21, 22.56], [3.69, 4.11, 22.7], [-3.68, 6.74, 22.66], [-4.04, 5.03, 24.45], [-1.93, 5.36, 24.85], [-1.99, 9.51, 24.44], [1.92, 2.71, 7.4], [0.0, 4.0, 7.22], [0.0, 1.43, 7.22], [-7.67, 5.43, 9.07], [-5.75, 6.78, 9.18], [1.92, 4.08, 9.18], [1.92, 2.71, 11.1], [0.0, 4.07, 11.06], [0.0, 1.35, 11.06], [0.0, 0.0, 12.99], [1.92, 1.36, 12.99], [1.92, 4.07, 12.99], [1.92, 2.71, 14.91], [0.0, 4.07, 14.91], [0.0, 1.36, 14.91], [0.0, 0.0, 16.83], [-5.76, 6.78, 16.83], [1.92, 4.07, 16.83], [1.92, 2.71, 18.75], [0.0, 4.07, 18.75], [0.0, 1.36, 18.75], [0.02, -0.01, 20.63], [-5.71, 6.78, 20.71], [1.9, 4.05, 20.68], [1.9, 2.65, 22.72], [-0.04, 4.09, 22.56], [-0.02, 1.34, 22.47], [0.05, 10.72, 24.34], [-5.7, 6.45, 24.23], [0.95, 3.4, 24.87], [1.92, 8.14, 7.4], [0.0, 9.43, 7.22], [0.0, 6.85, 7.22], [0.0, 5.43, 9.07], [1.92, 6.78, 9.18], [-5.75, 4.08, 9.18], [1.92, 8.14, 11.1], [0.0, 9.5, 11.06], [0.0, 6.78, 11.06], [0.0, 5.43, 12.99], [1.92, 6.78, 12.99], [-5.76, 4.07, 12.99], [1.92, 8.14, 14.91], [0.0, 9.5, 14.91], [0.0, 6.78, 14.91], [0.0, 5.43, 16.83], [1.92, 6.78, 16.83], [-5.76, 4.07, 16.83], [1.92, 8.14, 18.75], [0.0, 9.5, 18.75], [0.0, 6.78, 18.75], [-0.01, 5.42, 20.66], [1.88, 6.76, 20.72], [-5.74, 4.04, 20.67], [1.94, 8.04, 22.65], [-0.01, 9.44, 22.47], [-0.1, 6.83, 22.72], [0.18, 5.37, 24.45], [2.11, 6.34, 24.42], [1.69, 9.28, 24.53], [-1.92, 2.71, 7.4], [-3.83, 4.0, 7.22], [3.84, 6.85, 7.22], [3.84, 5.43, 9.07], [5.76, 6.78, 9.18], [-1.92, 4.08, 9.18], [-1.92, 2.71, 11.1], [-3.84, 4.07, 11.06], [3.84, 6.78, 11.06], [3.84, 5.43, 12.99], [-1.92, 1.36, 12.99], [-1.92, 4.07, 12.99], [-1.92, 2.71, 14.91], [-3.84, 4.07, 14.91], [3.84, 6.78, 14.91], [3.84, 5.43, 16.83], [5.76, 6.78, 16.83], [-1.92, 4.07, 16.83], [-1.92, 2.71, 18.75], [-3.84, 4.07, 18.75], [3.84, 6.78, 18.75], [3.8, 5.41, 20.67], [5.77, 6.78, 20.63], [-1.9, 4.07, 20.66], [-1.86, 2.69, 22.56], [-3.81, 4.0, 22.49], [3.96, 6.8, 22.49], [4.23, 5.83, 24.51], [-1.44, 1.41, 24.63], [-3.54, 2.83, 24.89], [-1.45, 3.17, 37.35], [0.69, 3.47, 37.51], [0.68, 3.47, 35.36], [-1.45, 3.17, 35.38], [-1.45, 3.17, 33.29], [0.69, 3.47, 33.27], [0.69, 3.48, 31.16], [-1.45, 3.17, 31.2], [-1.45, 3.18, 29.09], [0.69, 3.47, 29.05], [0.74, 3.41, 27.0], [-1.45, 3.18, 26.99], [4.52, 6.18, 37.35], [-1.02, 1.06, 37.51], [-1.02, 1.06, 35.36], [4.52, 6.18, 35.38], [4.52, 6.19, 33.29], [-1.02, 1.06, 33.27], [-1.02, 1.06, 31.16], [4.52, 6.19, 31.2], [4.52, 6.2, 29.08], [-1.03, 1.08, 29.07], [-1.07, 1.14, 27.08], [4.5, 6.16, 26.92], [2.82, 3.77, 37.35], [4.95, 4.08, 37.51], [4.95, 4.07, 35.36], [2.82, 3.77, 35.38], [2.81, 3.78, 33.29], [4.95, 4.08, 33.27], [4.95, 4.07, 31.16], [2.82, 3.77, 31.2], [2.82, 3.8, 29.09], [4.95, 4.08, 29.07], [5.02, 4.0, 27.1], [2.85, 3.76, 26.95], [-4.0, 4.98, 37.35], [-1.87, 5.28, 37.51], [-1.87, 5.28, 35.36], [-4.0, 4.98, 35.38], [-4.01, 4.98, 33.29], [-1.87, 5.28, 33.27], [-1.87, 5.29, 31.16], [-4.0, 4.98, 31.2], [-3.98, 4.96, 29.09], [-1.87, 5.28, 29.07], [-1.88, 5.29, 27.05], [-4.04, 5.0, 26.91], [1.96, 7.99, 37.35], [-3.58, 2.87, 37.51], [-3.58, 2.87, 35.36], [1.96, 7.99, 35.38], [1.96, 8.0, 33.29], [-3.58, 2.87, 33.27], [-3.58, 2.87, 31.16], [1.96, 8.0, 31.22], [1.99, 7.98, 29.13], [-3.57, 2.87, 29.06], [-3.58, 2.87, 27.01], [1.95, 7.99, 27.03], [0.26, 5.58, 37.35], [2.39, 5.88, 37.51], [2.39, 5.88, 35.36], [0.26, 5.58, 35.38], [0.26, 5.58, 33.29], [2.39, 5.88, 33.27], [2.39, 5.88, 31.16], [0.26, 5.58, 31.2], [0.24, 5.55, 29.08], [2.38, 5.89, 29.08], [2.34, 5.93, 27.12], [0.26, 5.61, 26.89], [1.11, 1.36, 37.35], [-4.43, 7.09, 37.51], [-4.43, 7.09, 35.36], [1.11, 1.36, 35.38], [1.11, 1.36, 33.29], [-4.43, 7.09, 33.27], [-4.43, 7.09, 31.16], [1.11, 1.36, 31.21], [1.09, 1.38, 29.1], [-4.44, 7.09, 29.08], [-4.48, 7.12, 27.13], [1.1, 1.35, 26.97], [-0.59, 9.8, 37.35], [-6.14, 4.68, 37.51], [-6.14, 4.68, 35.36], [-0.59, 9.8, 35.38], [-0.6, 9.81, 33.29], [-6.14, 4.68, 33.27], [-6.14, 4.68, 31.17], [-0.6, 9.8, 31.2], [-0.6, 9.83, 29.1], [-6.13, 4.68, 29.09], [-6.12, 4.63, 27.14], [-0.56, 9.81, 26.91], [-2.3, 7.39, 37.35], [-0.17, 7.69, 37.51], [-0.17, 7.69, 35.36], [-2.3, 7.39, 35.38], [-2.3, 7.39, 33.29], [-0.17, 7.69, 33.27], [-0.17, 7.7, 31.17], [-2.3, 7.39, 31.21], [-2.31, 7.38, 29.11], [-0.17, 7.69, 29.09], [-0.16, 7.72, 27.15], [-2.3, 7.41, 26.97]], "largest_force_eV_per_A": 0.049}, "notes_on_the_results": {"warnings": ["The joined cell has rearranged, moving an atom of F in CaF₂ by 2.1 Å, and another search could end elsewhere."]}, "run_times": ["structure search with the learned potential PET-MAD and D3 (228 atoms): 492 s on 16 vCPUs (Intel Xeon).", "r²SCAN+rVV10 potentials and edges of a bulk crystal in our DFT code (3 atoms): 9 s on 16 vCPUs (Intel Xeon).", "HSE06 band edges of a bulk crystal in our DFT code (3 atoms): 5 s on 16 vCPUs (Intel Xeon).", "r²SCAN+rVV10 relaxation of a slab in our DFT code (228 atoms): 2,545 s on 16 vCPUs (AMD EPYC).", "r²SCAN+rVV10 single point of a slab in our DFT code (228 atoms): 403 s on 60 vCPUs (AMD EPYC).", "r²SCAN+rVV10 relaxation of a slab in our DFT code, 2 runs (108 to 120 atoms): 59 to 75 s each on 16 vCPUs (AMD EPYC).", "r²SCAN+rVV10 single point of a slab in our DFT code, 2 runs (108 to 120 atoms): 123 to 147 s each on 16 vCPUs (AMD EPYC)."]}